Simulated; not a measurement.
{"subject": "a clean grain boundary", "material": "TaN (WC type)", "boundary": "(41-52) twin boundary", "method": "Plane-wave PAW DFT in our DFT code, at 0 K, without vibrations or spin–orbit coupling. The cell is a periodic bicrystal of 92 atoms, with two equivalent boundaries about 13 Å apart. r²SCAN relaxed its atoms (to 0.01 eV/Å, from a shaken start in place of the program's test for saddles) and its third vector, with the other two held at r²SCAN's bulk lattice. The boundary's energy is the bicrystal's excess over the perfect crystal, on the same k-points in the plane. The work of separation is the energy to part one boundary into two faces in the same repeat, so it has no plastic work and no larger reconstruction. The faces are as the cut leaves them, and may keep part of the boundary. r²SCAN relaxed the faces on a coarser mesh, and their energy is on the bicrystal's. The values in PBEsol and RPBE are single points on r²SCAN's structures, scaled evenly to each method's own bulk volume. The bicrystal's mesh has 84 k-points, a Gaussian smearing of 0.15 eV is extrapolated to none, and the smooth cutoff's middle is 510 eV in r²SCAN, 480 eV in PBEsol and 480 eV in RPBE. The search for lower electronic states was on for these energies.", "search": "Potentials only proposed the structures. 3,731 trials, many with annealing, varied the grains' slide and the boundary's number of atoms, in repeats of up to 2 coincidence cells, at the crystal's own composition. Most ran on the learned potential NEP89, and the learned potential PET-MAD ranked the best. The first two searches, which were independent, did not end on the same energy. r²SCAN relaxed 4 candidates, and this is the lowest that ended soundly, or the simplest within 0.003 J/m² plus 0.7% of it. The cut is the weakest that the potential found among 83 flat and wavy ones, with the two weakest compared in r²SCAN.", "lab_check": "Our energies of conducting compounds' boundaries have no lab check, as we found no usable measurement.", "our_tests": "These are of samples from all our crystals. Of 62 boundaries searched again, about three times as long and from other seeds, 4 fell by 3 to 5% in energy and no other by over 1%. In 30, grains 1.7 times as thick changed the energy by 1.3% on average (at most 6.5%), and the excess volume by 0.03 Å (10% of its mean). Relaxing 13 again, with no symmetry and the program's own tolerances and test for saddles, left 12 within 0.5%, while one grain of the other transformed. On six, VASP's r²SCAN was within 3% of our DFT code's in the work of separation, and in the energy within 4%, or 0.003 J/m² for a twin of 0.02.", "doubts": ["Its work of separation is an upper bound, as a larger repeat or a further search may find a weaker cut.", "Some of these results are doubtful; see the notes after them."], "geometry": {"relation": "The upper grain is the lower one turned by 180° about the boundary's normal.", "disorientation_deg": 47, "lower_grain's_directions": {"x": "[2-1-1-6]"}, "r²SCAN_lattice_constants_A": [2.937, 2.937, 2.885], "in_series": ["twins by 180° about the boundary's normal"]}, "boundary_energy_J_m2": {"r²SCAN": 3.314, "PBEsol": 3.266, "RPBE": 2.818}, "work_of_separation_J_m2": {"r²SCAN": 3.42, "PBEsol": 3.7, "RPBE": 2.77}, "agreement": "The methods agree on the sign of the boundary's energy, and span 15% of r²SCAN's value. The methods agree on the sign of the work of separation, and span 27% of r²SCAN's value.", "r²SCAN_plain_faces": {"about": "r²SCAN relaxed the perfect crystal's slab, 14 Å thick or more and in its smallest repeat, at the flat cut on this plane that the potential found weakest. Where the grains' planes differ, it's the mean of their two slabs. The work to those faces is the work of that cleaving less the boundary's energy.", "work_of_cleaving_the_perfect_crystal_J_m2": 6.6, "work_of_separation_to_those_faces_J_m2": 3.29}, "r²SCAN_form": {"about": "A bond joins unlike atoms within 2.78 Å, so any between like atoms go uncounted. An atom is disturbed if its nearest shells, of twelve or more atoms, lie, as a root mean square, over a tenth of the shortest bond from their places in either grain. A hole's radius is the distance from its middle to the nearest nucleus. Counts are for one boundary.", "excess_volume_A3_per_A2": 0.6, "repeat_in_coincidence_cells": 1, "repeat's_area_A2": 41.6, "the_boundary's_plane_is": "no mirror or glide plane", "disturbed_atoms_per_nm2": 52.9, "net_bonds_missing_per_nm2": 21.6, "bonds_cut_in_separation_per_nm2": 16.8, "shortest_distances_A": {"bicrystal": {"N–N": 2.61, "N–Ta": 1.96, "Ta–Ta": 2.82}, "bulk": {"N–N": 2.88, "N–Ta": 2.23, "Ta–Ta": 2.88}}, "roomiest_hole's_radius_A": {"bicrystal": 2.13, "bulk": 1.84}}, "r²SCAN_sites": {"about": "The 12 most disturbed of the boundary's unlike sites, and then the bulk's.", "columns": ["element", "height_over_the_boundary_A", "in_each_repeat", "bonds", "shortest_bond_A", "mean_bond_A", "voronoi_volume_A3", "bader_charge_e"], "rows": [["Ta", 0.28, 1, 4, 1.96, 2.12, 13.7, 1.55], ["Ta", 0.16, 1, 4, 2.07, 2.16, 13.6, 1.61], ["N", 0.7, 1, 5, 2.16, 2.27, 12.1, -1.61], ["N", -0.47, 1, 4, 1.96, 2.07, 11.5, -1.63], ["Ta", 1.3, 1, 4, 2.16, 2.21, 14.0, 1.24], ["N", -0.99, 1, 5, 1.99, 2.12, 11.0, -1.76], ["Ta", -0.91, 1, 5, 2.1, 2.18, 12.6, 1.53], ["Ta", 1.76, 1, 5, 2.17, 2.24, 13.0, 1.52], ["Ta", -1.33, 1, 6, 2.12, 2.25, 11.6, 1.8], ["N", 1.91, 1, 5, 2.07, 2.15, 11.2, -1.72], ["N", 1.41, 1, 5, 2.12, 2.22, 12.8, -1.62], ["N", -1.95, 1, 5, 2.13, 2.19, 12.7, -1.66], ["Ta", "bulk", null, 6, 2.23, 2.23, 10.8, 1.66], ["N", "bulk", null, 6, 2.23, 2.23, 10.8, -1.66]]}, "r²SCAN_other_forms": [{"repeat_in_coincidence_cells": 1, "boundary_energy_J_m2": 3.406, "excess_volume_A3_per_A2": 0.58}, {"repeat_in_coincidence_cells": 1, "boundary_energy_J_m2": 3.466, "excess_volume_A3_per_A2": 0.68}], "r²SCAN_structure": {"about": "The relaxed bicrystal, in Cartesian Å. One boundary lies at z = 12.51, and the other at about 0.", "cell": [[6.474, 0.0, 0.0], [1.239, 6.425, 0.0], [0.0, 0.0, 25.028]], "atoms": ["Ta 1.40 0.08 0.16", "Ta 2.23 3.26 0.28", "N 5.08 0.66 0.70", "Ta 6.22 2.39 1.30", "N 4.26 3.41 1.41", "Ta 5.62 5.23 1.76", "N 3.71 6.26 1.91", "Ta 3.71 1.56 2.30", "N 1.75 2.69 2.36", "Ta 3.02 4.42 2.82", "N 7.48 5.44 2.90", "Ta 1.12 0.76 3.33", "N 5.64 1.85 3.34", "Ta 6.92 3.61 3.87", "N 4.98 4.66 3.88", "N 3.07 1.06 4.38", "Ta 6.27 6.40 4.39", "N 2.41 3.87 4.91", "Ta 4.36 2.80 4.91", "Ta 3.69 5.61 5.42", "N 0.50 0.26 5.42", "Ta 1.79 2.00 5.94", "N 6.31 3.07 5.95", "N 5.65 5.88 6.46", "Ta 1.12 4.81 6.47", "N 3.74 2.27 6.98", "Ta 5.70 1.20 6.98", "N 3.08 5.08 7.50", "Ta 5.03 4.01 7.51", "N 1.17 1.47 8.01", "Ta 3.12 0.39 8.01", "N 6.99 4.28 8.54", "Ta 2.47 3.21 8.55", "N 5.07 0.67 9.03", "Ta 1.79 6.03 9.05", "N 4.41 3.49 9.58", "Ta 6.37 2.43 9.60", "N 3.72 6.31 10.09", "Ta 5.71 5.21 10.11", "N 1.94 2.64 10.57", "Ta 3.79 1.60 10.58", "N 1.21 5.56 11.04", "Ta 3.06 4.46 11.18", "N 5.74 1.66 11.52", "Ta 1.21 0.86 11.60", "N 4.94 4.90 12.04", "Ta 6.32 6.34 12.67", "Ta 5.48 3.17 12.79", "N 2.63 5.77 13.22", "Ta 1.49 4.04 13.81", "N 3.45 3.01 13.93", "Ta 2.09 1.20 14.27", "N 4.00 0.16 14.42", "Ta 4.00 4.86 14.82", "N 5.96 3.74 14.87", "Ta 4.69 2.01 15.34", "N 0.23 0.98 15.42", "Ta 6.59 5.66 15.84", "N 2.07 4.58 15.86", "Ta 0.79 2.82 16.38", "N 2.74 1.76 16.40", "N 4.64 5.37 16.89", "Ta 1.45 0.03 16.90", "N 5.30 2.55 17.42", "Ta 3.36 3.63 17.42", "Ta 4.02 0.81 17.94", "N 7.21 6.17 17.94", "Ta 5.92 4.43 18.45", "N 1.40 3.36 18.46", "N 2.07 0.55 18.98", "Ta 6.59 1.62 18.98", "N 3.97 4.15 19.49", "Ta 2.02 5.22 19.50", "N 4.63 1.34 20.01", "Ta 2.68 2.42 20.02", "N 6.54 4.95 20.53", "Ta 4.59 6.03 20.53", "N 0.72 2.14 21.05", "Ta 5.25 3.22 21.06", "N 2.64 5.76 21.55", "Ta 5.92 0.40 21.56", "N 3.30 2.93 22.09", "Ta 1.34 3.99 22.11", "N 3.99 0.12 22.60", "Ta 2.00 1.22 22.63", "N 5.78 3.79 23.08", "Ta 3.92 4.82 23.10", "N 6.50 0.87 23.55", "Ta 4.66 1.96 23.70", "N 1.98 4.76 24.04", "Ta 6.50 5.56 24.12", "N 2.77 1.52 24.56"]}, "notes_on_the_results": {"doubts": ["Few or none of the search's random starts led straight to this form, so a lower one may well exist.", "In r²SCAN and RPBE the cleaved cell is spin-polarised."]}, "run_times": ["search for the boundary's low forms, on the learned potential NEP89 (in LAMMPS) and the learned potential PET-MAD, 4 runs: 966 to 1,424 s each on 16 vCPUs (AMD EPYC, Intel Xeon).", "r²SCAN relaxation of the bulk, in our DFT code (2 atoms): 33 s on 16 vCPUs (AMD EPYC).", "r²SCAN relaxation of one form of the boundary, with single points of it and of the perfect crystal, in our DFT code, 3 runs (92 to 96 atoms): 954 to 2,545 s each on 16 vCPUs (AMD EPYC, AMD EPYC 9755).", "r²SCAN relaxation of one form of the boundary, with single points of it and of the perfect crystal, in our DFT code (188 atoms): 1,374 s on 32 vCPUs (Intel Xeon).", "r²SCAN single points of the bicrystal and the perfect crystal, in our DFT code, in which at least one calculation stopped for want of memory, 3 runs: 1,039 to 2,629 s each on 16 vCPUs (AMD EPYC, Intel Xeon).", "r²SCAN single points of the bicrystal and the perfect crystal, in our DFT code, 3 runs (92 to 96 atoms): 1,777 to 2,903 s each on 32 vCPUs (Intel Xeon).", "search for the weakest cut, on the learned potential PET-MAD (92 atoms): 103 s on 16 vCPUs (AMD EPYC).", "r²SCAN relaxation and single point of the cleaved cell, in our DFT code, 2 runs (92 atoms): 8,847 to 9,276 s each on 32 vCPUs (AMD EPYC 9755, Intel Xeon).", "PBEsol relaxation of the bulk, in our DFT code (2 atoms): 27 s on 16 vCPUs (AMD EPYC).", "PBEsol single points of the bicrystal and the perfect crystal, in our DFT code (92 atoms): 3,916 s on 16 vCPUs (Intel Xeon).", "PBEsol single point of the cleaved cell, in our DFT code (92 atoms): 1,528 s on 32 vCPUs (AMD EPYC 9755).", "RPBE relaxation of the bulk, in our DFT code (2 atoms): 26 s on 16 vCPUs (AMD EPYC).", "RPBE single points of the bicrystal and the perfect crystal, in our DFT code (92 atoms): 3,283 s on 16 vCPUs (Intel Xeon).", "RPBE single point of the cleaved cell, in our DFT code (92 atoms): 2,923 s on 32 vCPUs (Intel Xeon).", "search for the perfect crystal's weakest flat cut, on the learned potential PET-MAD (56 atoms): 35 s on 8 vCPUs (AMD EPYC).", "r²SCAN relaxation and single point of the cleaved cell, in our DFT code (56 atoms): 7,653 s on 16 vCPUs (AMD EPYC)."]}